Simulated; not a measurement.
{"formula": "La(BH4)3", "space_group": "Fm-3c", "property": "Bader charges", "method": {"name": "r²SCAN, with Bader's analysis of the density", "program": "our DFT code", "known_error": "In our tests on over 100 crystals, our DFT code's and VASP's mean charges of an element differed by 0.01 e in the median, and by about 0.3 e at most, in perchlorates, where our DFT code's match a calculation with all the electrons."}, "notes": ["A Bader charge is not an oxidation state: in a salt it's usually smaller, and in an alloy it also counts how the atoms share the space.", "Our own script averages the atoms' charges, and gives any maximum of the density on a bond between two like atoms of a non-metal or metalloid to those atoms.", "The remaining notes are on the crystal's structure and ground state.", "The gap in r²SCAN is typically 20 to 30% too narrow, by our tests."], "values": {"mean_charges_e": {"La": 2.1, "B": 1.8, "H": -0.63}, "mean_basin_volumes_Å3": {"La": 19.6, "B": 3.6, "H": 10.3}}, "structure": {"cell": {"a": 11.666}, "sites": [["La", "8b", 0, 0, 0], ["B", "24c", 0.25, 0, 0], ["H", "96i", 0, 0.0873, 0.1917]], "relaxed_in": "r²SCAN", "starting_structure": "a guess, made by putting other elements into another crystal's structure, and relaxing or resizing it with learned potentials"}, "ground_state": {"method": "r²SCAN", "program": "our DFT code", "energy_above_hull_meV_per_atom": 0, "magnetic_order": "none"}, "notes_on_the_results": {"notes": ["The basins leave out 22% of the cell, where the density is under 0.001 electrons per bohr³."]}, "run_times": {"this_property": ["Our DFT code, r²SCAN single point with Bader charges (32 atoms, 5×5×5 k-mesh): 17 s on 4 vCPUs (AMD EPYC)."]}}